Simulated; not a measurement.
{"formula": "La2Ag3Sn6", "space_group": "Cmcm", "property": "orbital make-up of the electronic states", "method": {"name": "r²SCAN, with Löwdin's projections of the states", "program": "our DFT code", "known_error": "In our tests on 61 crystals, our DFT code and VASP agreed within 0.05 eV on a centre and 1 point on a share nine times in ten, but another choice of orbitals often changes a share by 10 to 60% of itself, and typically moves a centre by 0.1 eV, or by 0.3 for an early metal's d and 0.7 for a metal's p."}, "notes": ["Our DFT code projects the states on free atoms' orbitals, made orthogonal by Löwdin's method, and our own script averages over energy, so counts and shares are approximate.", "A shell's centre is the mean energy of the middle 80% of its filled states, over all its element's atoms, and its marks are the means around their 10% and 90% points. Its count includes its share of the bonds, so a formally empty shell has one too.", "Energies are from the Fermi level, and states are counted down to −12 eV, or −17 for La 5d, Sn 5s and Sn 5p. A shell may have gaps between its marks, so its centre is a mean and needn't be a level. Weight in a distant band can pull a mark far out, and the centre too.", "Densities of states are of both spins, and are converged to about 5%, except beside narrow peaks and in dips. Those at the Fermi level are averaged over about 0.1 eV, so beside a steep edge they take in its tail.", "The rest of the states lies in shells that aren't named, such as most elements' outer s, or in no orbital, as between the atoms. Most metals' empty p shells aren't projected on, so their neighbours' counts and shares take in part of that weight.", "The d shell of La is wide enough to take in part of the neighbours' states, so its weight in the filled states and at the Fermi level can be too high.", "The f shell of La is empty in the free atom, so its count is mixed in from other states, and its weight in the filled states and at the Fermi level depends much on the projection.", "These states are calculated without spin–orbit coupling, which would split Sn 5p."], "values": {"filled_shells": {"La 5d": {"electrons_per_atom": 2.3, "centre_eV": -2.14, "lower_mark_eV": -6.7, "upper_mark_eV": -0.4}, "La 4f": {"electrons_per_atom": 0.1, "centre_eV": -1.44, "lower_mark_eV": -5.1, "upper_mark_eV": -0.2}, "Ag 4d": {"electrons_per_atom": 9.8, "centre_eV": -5.14, "lower_mark_eV": -5.9, "upper_mark_eV": -4.2}, "Sn 5s": {"electrons_per_atom": 1.5, "centre_eV": -7.32, "lower_mark_eV": -9.5, "upper_mark_eV": -3.1}, "Sn 5p": {"electrons_per_atom": 2.8, "centre_eV": -2.54, "lower_mark_eV": -6.5, "upper_mark_eV": -0.6}}, "states_at_the_fermi_level_per_eV_per_atom": 0.39, "mean_states_per_eV_per_atom_in_ranges_from_the_fermi_level": {"−1.5 to 0 eV": 0.56, "−0.3 to 0 eV": 0.39, "0 to 0.3 eV": 0.34, "0 to 1.5 eV": 0.34}, "shares_at_the_fermi_level_percent": {"Sn 5p": 53, "La 5d": 25, "Sn 5s": 6, "Ag 4d": 6, "La 4f": 5, "the rest": 5}, "states_at_the_fermi_level_per_eV_per_atom_of_its_element": {"La 5d": 0.53, "La 4f": 0.12, "Ag 4d": 0.079, "Sn 5s": 0.041, "Sn 5p": 0.37}}, "structure": {"cell": {"a": 6.577, "b": 26.444, "c": 6.555}, "sites": [["La", "4c", 0, 0.0968, 0.25], ["La", "4c", 0, 0.4013, 0.25], ["Ag", "4c", 0, 0.8466, 0.25], ["Ag", "8e", 0.2759, 0, 0], ["Sn", "4c", 0, 0.5687, 0.25], ["Sn", "4c", 0, 0.9496, 0.25], ["Sn", "16h", 0.2238, 0.3037, 0.5266]], "relaxed_in": "r²SCAN", "starting_structure": "a guess, made by putting other elements into another crystal's structure, and relaxing or resizing it with learned potentials"}, "ground_state": {"method": "r²SCAN", "program": "our DFT code", "energy_above_hull_meV_per_atom": 0, "magnetic_order": "none"}, "notes_on_the_results": {"notes": ["Within 1.5 eV of the Fermi level the density of states, per eV and atom and averaged over about 0.1 eV, is highest (0.82) at −1.20 eV. It stays above half of that from −2.63 to −0.18 eV, which reaches beyond those 1.5 eV. Within 1.5 eV of the Fermi level it is lowest (0.20) at +0.80 eV."]}, "run_times": {"this_property": ["Our DFT code, r²SCAN single point with density of states (22 atoms, 6×6×6 k-mesh, 1,210-point k-mesh for the density of states): 6.9 min on 16 vCPUs (Intel Xeon)."]}}